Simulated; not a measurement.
{"material": "Fd-3m Si(111) on C2/c MgGeO₃(11-1)", "family": "junctions of semiconductors and insulators", "design": {"substrate": "MgGeO3", "film": "Si", "fit": 1}, "method": "One abrupt interface between two stoichiometric slabs in vacuum, at 0 K, with the film strained to the substrate. Indices are on the axes of each space group's standard setting. Each crystal was relaxed beforehand in r²SCAN+rVV10 in VASP. The learned potential PET-MAD ranked its faces and endings, and with D3 chose the arrangement, and but for magnetic metals and some other magnets set the film's thinning and inner displacements and each slab's far face, which DFT holds as they are. r²SCAN+rVV10 in our DFT code (PAW, 480 eV, dipole correction) relaxed up to 6 Å on each side of the interface, and the same atoms of each slab alone, for up to three pairs of endings. The values are those of the pair with the highest work of separation less the cost of its two cuts, which is the potential's less what the bare slabs gain in DFT. A bare slab of diamond, Si, Ge or SiC is then run again, as a single point, from parallel and opposed spins on its atoms that lack a fourth neighbour. If that lowers it by over 0.02 J/m², the joined cell is run from the same start. A cell that spin lowers by over 0.005 J/m², and leaves with a force of over 0.3 eV/Å, is relaxed again with it, and each cell's lowest state counts. That is done for the first pair of endings, and for any other that trails it by less than the first's bare slabs gain plus 0.15 J/m², and their ranking then counts each joined cell's gain too. Band edges are those of the unstrained bulk crystals in HSE06, plus any spin–orbit shift, lined up by the atoms' potentials in each slab's middle, and followed to the interface along any field there. The spin–orbit shifts of MgGeO₃ are from r²SCAN in VASP.", "check_against_measurements": {"summary": "The valence offsets were compared with published measurements on 103 pairs, whatever face was measured, and the conduction offsets on 40, many of them derived from measured gaps. They were 0.91 and 0.93 eV off (root mean square). Half of the valence offsets were within 0.38 eV, but 19 missed by over 1 eV, and the worst by 3.9 eV. Sorted afterwards, those with a face that is said to be made neutral by a partly filled plane, or with a warning of a field, did no better than predicting no change, and those with a gap of over 6 eV were about 1.2 eV off. The work and the dipole are unchecked. About a fifth of the library was added after this comparison: most of its magnets, ordered alloys and semimetals, every crystal of over 24 atoms, and those with Pr, Nd or a noble gas.", "properties": {"valence offset": {"bar": "missed, with a mean error in a change of 0.92 eV, against a bar of 0.35 and 1.76 for predicting no change", "least_change_taken_as_resolved": "0.95 eV"}, "conduction offset": {"bar": "missed, with a mean error in a change of 0.70 eV, against a bar of 0.35 and 1.42 for predicting no change", "least_change_taken_as_resolved": "0.95 eV"}}}, "known_limit": "Our DFT code often warns that a k-mesh, which is shifted off Γ, lacks the crystal's symmetry. For 107 bulk crystals with that warning, the HSE06 gaps were within 0.1 eV of VASP's. Its effect on the slabs is untested.", "warnings": ["Nothing tests how far the two crystals would react in time, or whether this interface could be grown. Other faces, endings or oxygen contents can give very different values."], "caution": "Some of these results are doubtful; see the notes after them.", "substrate": {"formula": "MgGeO3", "space_group": "C2/c", "lattice_lengths_A": [9.559, 8.865, 5.145], "face": "(11-1)", "cells_in_the_ending": 1, "outer_planes_before_relaxing": "GeO, MgO at 0.7 Å, GeO₂ at 1.3 Å, O₂ at 1.9 Å (the cut goes through a plane of Ge₂O₂, and leaves it partly filled, with GeO)", "on_the_relaxed_bare_face": "each element's outermost atom lies at a depth of 0.0 Å for O, 0.5 Å for Mg and 0.7 Å for Ge", "hse06_gap_eV": 4.59, "r2scan_rvv10_gap_without_spin_orbit_coupling_eV": 3.4, "spin_orbit_coupling_included": true, "bare_ionisation_energy_eV": 8.29, "bare_electron_affinity_eV": 3.7}, "film": {"formula": "Si", "space_group": "Fd-3m", "lattice_lengths_A": [5.431, 5.431, 5.431], "face": "(111)", "cells_in_the_ending": 1, "outer_planes_before_relaxing": "Si, Si at 0.8 Å", "note": "The lattice lengths are the unstrained crystal's, and the bare levels the strained film's.", "hse06_gap_eV": 1.12, "r2scan_rvv10_gap_without_spin_orbit_coupling_eV": 0.72, "spin_orbit_coupling_included": false, "bare_ionisation_energy_eV": 5.13, "bare_electron_affinity_eV": 4.02}, "fit": "4 cells of Si(111) on 1 of MgGeO₃(11-1), with [1-21] along [1-10], in 50.5 Å² and 168 atoms; the film is strained by +1.3% and −2.5% in the plane and +0.3% along its normal", "values": {"valence_offset_eV": 3.4, "conduction_offset_eV": -0.07, "work_of_separation_J_per_m2": 1.9, "shortest_distance_across_A": 1.72, "interface_dipole_eV": 0.24, "alignment": "between types I and II, as the two conduction edges are nearly level"}, "standard_errors": {}, "definitions": {"valence_offset_eV": "The film's valence edge less the substrate's.", "conduction_offset_eV": "The film's conduction edge less the substrate's.", "work_of_separation_J_per_m2": "The energy to part the interface into two relaxed slabs, with the film still strained.", "shortest_distance_across_A": "The shortest distance between an atom of the substrate and one of the film.", "interface_dipole_eV": "How far joining raises the film's levels against the substrate's, from where a common vacuum level puts them."}, "search": ["the learned potential PET-MAD, with D3's dispersion, relaxed 32 placings, and has a work of separation of 1.95 J/m² for this one", "MgGeO₃ ends, before relaxing and in one cell of its face, in GeO, MgO at 0.7 Å, GeO₂ at 1.3 Å, O₂ at 1.9 Å (the cut goes through a plane of Ge₂O₂, and leaves it partly filled, with GeO)", "Si ends, before relaxing and in one cell of its face, in Si, Si at 0.8 Å", "the far face of Si, away from the interface, is capped with hydrogen, which the count of atoms includes"], "other_endings": [], "bonding": "shortest distance across 1.72 Å (Si–O, the film's atom first); contacts within 1.17 times their covalent radii and 0.7 Å of both atoms' shortest: Si–O 4.0 per nm² at 1.72 Å, Si–Ge 2.0 per nm² at 2.34 Å, Si–Mg 2.0 per nm² at 2.56 Å", "structure": {"cell_A": [[6.518, 0.0, 0.0], [0.194, 7.746, 0.0], [0.0, 0.0, 60.48]], "symbols": "O Ge O Mg O O Ge O O Mg Mg O O Ge O O Mg O O Ge Ge O O Mg O O Ge O O Mg Mg O O Ge O O Mg O O Ge Ge O O Mg O O Ge O O Mg Mg O O Ge O O Mg O O Ge Ge O O Mg O O Ge O O Mg Mg O O Ge O O Mg O O Ge Ge O O Mg O O Ge O O Mg Mg O O Ge O O Mg O Ge O Si Si Si Si Si Si Si Si Si Si Si Si Si Si Si Si H Si Si Si Si Si Si Si Si Si Si Si Si Si Si Si Si H Si Si Si Si Si Si Si Si Si Si Si Si Si Si Si Si H Si Si Si Si Si Si Si Si Si Si Si Si Si Si Si Si H", "substrate_atoms": 100, "positions_from_the_learned_potential_A": [[1.68, 5.55, 6.82], [1.19, 3.92, 7.54], [2.55, 3.04, 6.97], [4.29, 3.78, 7.32], [6.07, 4.42, 7.37], [3.2, 0.27, 7.37], [2.7, 6.55, 7.79], [0.54, 2.02, 8.23], [3.96, 5.46, 8.34], [5.9, 6.15, 8.52], [2.56, 1.68, 8.5], [4.33, 2.67, 8.98], [1.45, 6.85, 9.11], [5.74, 1.67, 9.31], [5.25, 0.05, 9.56], [1.73, 4.05, 9.47], [3.77, 4.41, 10.05], [5.75, 5.1, 10.3], [2.49, 1.11, 10.6], [0.5, 4.01, 10.72], [1.96, 7.21, 10.77], [6.37, 2.36, 10.91], [3.24, 6.09, 11.16], [5.23, 6.8, 11.36], [0.62, 7.35, 11.81], [3.63, 3.45, 11.77], [3.27, 1.82, 12.05], [1.03, 4.45, 12.38], [4.48, 0.65, 12.52], [6.46, 1.31, 12.76], [3.06, 4.98, 12.93], [5.03, 5.64, 13.17], [1.97, 1.84, 13.31], [6.24, 4.48, 13.63], [5.79, 2.84, 13.88], [2.57, 6.67, 13.92], [4.47, 7.27, 14.29], [6.27, 0.19, 14.52], [3.16, 3.95, 14.83], [1.21, 6.83, 14.94], [2.46, 2.29, 14.99], [0.51, 5.17, 15.11], [3.74, 1.18, 15.41], [5.72, 1.84, 15.64], [1.1, 2.45, 16.01], [4.4, 6.27, 16.05], [3.96, 4.64, 16.3], [1.71, 7.28, 16.62], [5.17, 3.48, 16.77], [0.62, 4.13, 17.0], [3.55, 0.06, 17.17], [5.52, 0.72, 17.41], [2.65, 4.66, 17.55], [0.41, 7.3, 17.88], [6.48, 5.67, 18.12], [3.06, 1.75, 18.17], [4.96, 2.35, 18.54], [0.43, 3.02, 18.77], [3.85, 6.77, 19.07], [1.71, 1.91, 19.19], [3.15, 5.11, 19.23], [1.0, 0.25, 19.35], [4.42, 4.0, 19.65], [6.41, 4.67, 19.88], [1.79, 5.27, 20.26], [4.89, 1.35, 20.3], [4.64, 7.46, 20.55], [2.2, 2.36, 20.87], [5.85, 6.3, 21.01], [1.31, 6.96, 21.25], [4.23, 2.89, 21.42], [6.21, 3.54, 21.66], [3.33, 7.49, 21.8], [0.88, 2.36, 22.08], [0.44, 0.74, 22.37], [3.74, 4.56, 22.53], [5.64, 5.16, 22.85], [1.1, 5.82, 23.05], [4.38, 1.86, 23.32], [2.35, 4.72, 23.51], [3.7, 0.2, 23.44], [1.65, 3.06, 23.57], [5.13, 6.83, 23.96], [0.6, 7.47, 24.12], [2.32, 0.25, 24.43], [5.56, 4.22, 24.73], [5.1, 2.57, 24.85], [2.77, 4.95, 25.25], [6.41, 1.48, 25.24], [1.84, 1.99, 25.27], [4.86, 5.89, 25.78], [0.51, 6.35, 26.05], [3.75, 2.44, 25.98], [1.75, 5.32, 26.69], [0.92, 4.01, 27.58], [4.78, 7.66, 26.74], [0.01, 0.34, 26.97], [1.83, 1.02, 26.98], [3.52, 1.16, 27.33], [3.21, 5.67, 27.67], [2.43, 3.64, 52.16], [1.32, 1.72, 51.4], [1.32, 1.72, 49.05], [0.3, 3.68, 48.26], [0.31, 3.69, 45.92], [2.5, 3.7, 45.12], [2.49, 3.69, 42.77], [1.37, 1.76, 41.98], [1.35, 1.75, 39.63], [0.33, 3.7, 38.83], [0.31, 3.69, 36.48], [2.5, 3.7, 35.69], [2.56, 3.71, 33.33], [1.4, 1.83, 32.53], [1.4, 1.82, 30.18], [0.55, 3.82, 29.24], [2.42, 3.64, 53.66], [2.53, 7.51, 52.16], [1.41, 5.6, 51.4], [1.41, 5.6, 49.05], [0.4, 7.55, 48.26], [0.41, 7.56, 45.92], [2.6, 7.57, 45.12], [2.58, 7.56, 42.77], [1.47, 5.64, 41.98], [1.45, 5.62, 39.63], [0.43, 7.57, 38.83], [0.41, 7.56, 36.48], [2.6, 7.57, 35.69], [2.59, 7.61, 33.35], [1.5, 5.66, 32.63], [1.48, 5.7, 30.32], [0.47, 7.61, 29.5], [2.52, 7.51, 53.66], [5.64, 1.7, 52.16], [4.72, 7.53, 51.4], [4.72, 7.53, 49.05], [3.51, 1.74, 48.26], [3.52, 1.75, 45.92], [5.71, 1.76, 45.12], [5.7, 1.75, 42.77], [4.77, 7.57, 41.98], [4.76, 7.56, 39.63], [3.54, 1.76, 38.83], [3.52, 1.75, 36.48], [5.71, 1.76, 35.69], [5.72, 1.78, 33.31], [4.78, 7.57, 32.59], [4.82, 7.53, 30.26], [3.66, 1.78, 29.58], [5.63, 1.7, 53.66], [5.74, 5.58, 52.16], [4.63, 3.66, 51.4], [4.62, 3.66, 49.05], [3.61, 5.61, 48.26], [3.62, 5.62, 45.92], [5.81, 5.64, 45.12], [5.79, 5.62, 42.77], [4.68, 3.7, 41.98], [4.66, 3.69, 39.63], [3.64, 5.64, 38.83], [3.62, 5.62, 36.48], [5.81, 5.64, 35.69], [5.81, 5.63, 33.35], [4.74, 3.74, 32.44], [4.8, 3.79, 30.02], [3.57, 5.7, 29.34], [5.73, 5.57, 53.66]], "relaxed_positions_A": [[1.68, 5.55, 6.82], [1.19, 3.92, 7.54], [2.55, 3.04, 6.97], [4.29, 3.78, 7.32], [6.07, 4.42, 7.37], [3.2, 0.27, 7.37], [2.7, 6.55, 7.79], [0.54, 2.02, 8.23], [3.96, 5.46, 8.34], [5.9, 6.15, 8.52], [2.56, 1.68, 8.5], [4.33, 2.67, 8.98], [1.45, 6.85, 9.11], [5.74, 1.67, 9.31], [5.25, 0.05, 9.56], [1.73, 4.05, 9.47], [3.77, 4.41, 10.05], [5.75, 5.1, 10.3], [2.49, 1.11, 10.6], [0.5, 4.01, 10.72], [1.96, 7.21, 10.77], [6.37, 2.36, 10.91], [3.24, 6.09, 11.16], [5.23, 6.8, 11.36], [0.62, 7.35, 11.81], [3.63, 3.45, 11.77], [3.27, 1.82, 12.05], [1.03, 4.45, 12.38], [4.48, 0.65, 12.52], [6.46, 1.31, 12.76], [3.06, 4.98, 12.93], [5.03, 5.64, 13.17], [1.97, 1.84, 13.31], [6.24, 4.48, 13.63], [5.79, 2.84, 13.88], [2.57, 6.67, 13.92], [4.47, 7.27, 14.29], [6.27, 0.19, 14.52], [3.16, 3.95, 14.83], [1.21, 6.83, 14.94], [2.46, 2.29, 14.99], [0.51, 5.17, 15.11], [3.74, 1.18, 15.41], [5.72, 1.84, 15.64], [1.1, 2.45, 16.01], [4.4, 6.27, 16.05], [3.96, 4.64, 16.3], [1.71, 7.28, 16.62], [5.17, 3.48, 16.77], [0.62, 4.13, 17.0], [3.55, 0.06, 17.17], [5.52, 0.72, 17.41], [2.65, 4.66, 17.55], [0.41, 7.3, 17.88], [6.48, 5.67, 18.12], [3.06, 1.75, 18.17], [4.96, 2.35, 18.54], [0.43, 3.02, 18.77], [3.85, 6.77, 19.07], [1.71, 1.91, 19.19], [3.15, 5.11, 19.23], [1.0, 0.25, 19.35], [4.42, 4.0, 19.65], [6.41, 4.67, 19.88], [1.79, 5.27, 20.26], [4.89, 1.35, 20.3], [4.64, 7.46, 20.55], [2.2, 2.36, 20.87], [5.85, 6.3, 21.01], [1.31, 6.96, 21.25], [4.23, 2.89, 21.42], [6.21, 3.54, 21.66], [3.33, 7.49, 21.8], [0.88, 2.37, 22.1], [0.44, 0.74, 22.36], [3.73, 4.57, 22.52], [5.64, 5.15, 22.86], [1.1, 5.82, 23.03], [4.38, 1.86, 23.31], [2.35, 4.72, 23.52], [3.7, 0.2, 23.45], [1.65, 3.06, 23.57], [5.13, 6.83, 23.95], [0.6, 7.47, 24.14], [2.31, 0.27, 24.42], [5.55, 4.22, 24.71], [5.09, 2.57, 24.86], [2.76, 4.96, 25.26], [6.41, 1.49, 25.23], [1.84, 2.0, 25.29], [4.85, 5.87, 25.79], [0.5, 6.35, 26.01], [3.74, 2.44, 25.98], [1.74, 5.34, 26.72], [0.91, 4.01, 27.57], [4.78, 7.66, 26.7], [0.0, 0.33, 26.96], [1.83, 1.0, 26.98], [3.52, 1.15, 27.34], [3.25, 5.64, 27.65], [2.47, 3.64, 52.17], [1.36, 1.72, 51.4], [1.36, 1.72, 49.06], [0.34, 3.68, 48.27], [0.35, 3.69, 45.92], [2.54, 3.7, 45.13], [2.53, 3.69, 42.78], [1.41, 1.76, 41.99], [1.39, 1.75, 39.63], [0.37, 3.7, 38.84], [0.35, 3.69, 36.49], [2.54, 3.7, 35.69], [2.59, 3.7, 33.34], [1.42, 1.83, 32.53], [1.42, 1.78, 30.17], [0.58, 3.81, 29.25], [2.46, 3.64, 53.66], [2.57, 7.51, 52.17], [1.46, 5.6, 51.4], [1.46, 5.6, 49.06], [0.44, 7.55, 48.27], [0.45, 7.56, 45.92], [2.64, 7.57, 45.13], [2.62, 7.56, 42.78], [1.51, 5.64, 41.99], [1.49, 5.62, 39.63], [0.47, 7.57, 38.84], [0.45, 7.56, 36.49], [2.64, 7.57, 35.69], [2.62, 7.61, 33.35], [1.54, 5.65, 32.63], [1.51, 5.68, 30.32], [0.51, 7.57, 29.45], [2.56, 7.51, 53.66], [5.68, 1.7, 52.17], [4.76, 7.53, 51.4], [4.76, 7.53, 49.06], [3.55, 1.74, 48.27], [3.56, 1.75, 45.92], [5.76, 1.76, 45.13], [5.74, 1.75, 42.78], [4.81, 7.57, 41.99], [4.8, 7.56, 39.63], [3.58, 1.76, 38.84], [3.56, 1.75, 36.49], [5.76, 1.76, 35.69], [5.75, 1.77, 33.31], [4.81, 7.56, 32.58], [4.86, 7.5, 30.25], [3.69, 1.76, 29.59], [5.67, 1.7, 53.66], [5.78, 5.58, 52.17], [4.67, 3.66, 51.4], [4.67, 3.66, 49.06], [3.65, 5.61, 48.27], [3.66, 5.62, 45.92], [5.85, 5.64, 45.13], [5.83, 5.62, 42.78], [4.72, 3.7, 41.99], [4.7, 3.69, 39.63], [3.68, 5.64, 38.84], [3.66, 5.62, 36.49], [5.85, 5.64, 35.69], [5.85, 5.62, 33.36], [4.77, 3.74, 32.44], [4.83, 3.77, 30.0], [3.59, 5.67, 29.34], [5.77, 5.57, 53.66]], "largest_force_eV_per_A": 0.069}, "spins_of_the_dangling_bonds": ["from a start with opposed spins, and in our DFT code's spheres, the 4 atoms with dangling bonds on Si's joining face keep 0.22 µB, of both signs, when it's bare, and next to none in the joined cell", "spin on the dangling bonds of its joining face lowers Si's bare slab by 0.21 J/m², once it's relaxed again", "starting the dangling bonds with spin lowers the joined cell by next to nothing"], "notes_on_the_results": {"warnings": ["Alone, the slab of Si isn't fully reconstructed, and only its spins keep states out of the depths of its gap. Its bare levels, the dipole and the work may therefore be far from a real surface's, and so may the line-up where the crystals hardly bond.", "MgGeO₃'s bare levels, and so the dipole, are those of its partly filled plane, and may be far from a real surface's. So may the line-up, where the crystals hardly bond.", "The joined cell has rearranged, moving an atom of Ge in MgGeO₃ by 1.5 Å, and another search could end elsewhere.", "The crystals have begun to react or mix, and the values include that. These atoms have lost at least half of their shortest bonds to their own crystal, and are bonded to the other: 1 O of MgGeO₃ (from Ge to Si).", "The dangling bonds' spins were started only in the collinear ways that the method names, on structures that were found without them. r²SCAN often favours magnetism too much, and the real face may have none."]}, "run_times": ["structure search with the learned potential PET-MAD and D3 (168 atoms): 420 s on 16 vCPUs (AMD EPYC).", "r²SCAN+rVV10 potentials and edges of a bulk crystal in our DFT code, 2 runs (2 to 20 atoms): 5 to 7 s each on 16 vCPUs (AMD EPYC, Intel Xeon).", "HSE06 band edges of a bulk crystal in our DFT code, 2 runs (2 to 20 atoms): 6 to 10 s each on 16 vCPUs (AMD EPYC, Intel Xeon).", "r²SCAN+rVV10 relaxation of a slab in our DFT code, 3 runs (68 to 168 atoms): 42 to 1,069 s each on 16 vCPUs (AMD EPYC, Intel Xeon).", "r²SCAN+rVV10 single point of a slab in our DFT code, 3 runs (68 to 168 atoms): 42 to 388 s each on 16 vCPUs (AMD EPYC, Intel Xeon).", "r²SCAN+rVV10 single point of a slab, from further starts of its spins, in our DFT code, 3 runs (68 atoms): 51 to 121 s each on 16 vCPUs (AMD EPYC, Intel Xeon).", "r²SCAN+rVV10 relaxation of a slab, from further starts of its spins, in our DFT code (68 atoms): 69 s on 16 vCPUs (AMD EPYC).", "r²SCAN+rVV10 single point of a slab, from further starts of its spins, in our DFT code (168 atoms): 382 s on 60 vCPUs (Intel Xeon).", "HSE06 band edges of MgGeO₃, at listed points and over the zone, in our DFT code (20 atoms): 14 s on 16 vCPUs (Intel Xeon).", "HSE06 band edges of Si, at listed points and over the zone, in our DFT code (2 atoms): 7 s on 16 vCPUs (AMD EPYC)."]}